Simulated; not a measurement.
{"formula": "BaZrZn4", "space_group": "P6/mmm", "property": "plasma frequency and Fermi velocity", "method": {"name": "r²SCAN", "program": "The DFT code and BoltzTraP2 26.3.1", "known_error": "In our tests on 28 metals, its plasma frequencies missed the measured ones by 13% in the median and were mostly too high, most of all in the magnets Fe and FeSn, at 1.7 and 2.6 times the measured."}, "notes": ["BoltzTraP2 interpolated the bands from 336 irreducible k-points. The sums over the Fermi surface are at 300 K, without spin–orbit coupling. The plasma frequency is Drude's, unscreened. All electrons are taken to have one mean free path λ, which isn't calculated. Correlations that make electrons heavier are left out."], "values": {"plasma_frequency_eV": 3.1, "rms_fermi_velocity_1e5_m_per_s": 3.81, "resistivity_times_mean_free_path_1e-16_ohm_m2": 21.6, "lowest_plasma_frequency_eV": 1.76, "highest_plasma_frequency_eV": 3.58, "resistivity_times_mean_free_path_along_best_axis_1e-16_ohm_m2": 16.9, "resistivity_times_mean_free_path_along_worst_axis_1e-16_ohm_m2": 48.5}, "structure": {"cell": {"a": 4.402, "c": 7.937}, "sites": [["Ba", "1a", 0, 0, 0], ["Zr", "1b", 0, 0, 0.5], ["Zn", "4h", "1/3", "2/3", 0.325]], "relaxed_in": "r²SCAN", "starting_structure": "a guess, made by putting other elements into a known structure and scaling its cell"}, "ground_state": {"method": "r²SCAN", "program": "dft", "energy_above_hull_meV_per_atom": 0, "magnetic_order": "none"}, "notes_on_the_results": {"notes": ["The plasma frequency is 3.58 eV in the ab plane and 1.76 along c, with a root mean square of 3.10. On their own k-mesh, these sums have 0.56 states per eV and atom at the Fermi level.", "The resistivity times λ is 16.9 × 10⁻¹⁶ Ω m² in the ab plane and 48.5 along c, with a harmonic mean of 21.6."]}, "run_times": {"this_property": ["r²SCAN single point with band energies, 2 runs (6 atoms, 405 k-points): 8 s (bands at 64 k-points) and 10 s (bands at 135 k-points) on 4 vCPUs (AMD EPYC).", "r²SCAN single point with band energies, 3 runs (6 atoms, 405 k-points): from 7 s (bands at 336 k-points) to 10 s (bands at 320 k-points) on 16 vCPUs (AMD EPYC), summing to 25 s.", "BoltzTraP2, band interpolation and Boltzmann transport, 3 runs (6 atoms, 4 bands): from 4 s (64 irreducible k-points) to 6 s (336 irreducible k-points) on 4 vCPUs (AMD EPYC), summing to 16 s.", "Together these used 8.9 vCPU-minutes."]}}